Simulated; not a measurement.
{"series": "Adsorption of compounds of Al on bare Cu₂O(111), beyond DFT", "what_changes": "the ligands", "about": "These values are gathered from the members' own records, and the series may have further members that aren't given here. A pair of members is compared in the methods that have both. The methods disagree on it if two put it in opposite orders, each by more than any stated margin, and it's otherwise too close to tell if one is within that margin. Signs are counted likewise. A percentage is null where the mean size is within the margin. Agreement between methods doesn't show that they're right.", "quantities": [{"quantity": "adsorption energy, in eV", "methods_and_checks": ["Plane-wave PAW DFT, with one adsorbate in a periodic slab's cell. A learned potential proposed the poses, r²SCAN+rVV10 relaxed the best, and the other functionals took its lowest structure, which they relaxed again on metals and left as it was elsewhere, so another form may be lower in them. Each value is for the lowest structure found in which the adsorbate stays whole, counted from the clean slab and the free adsorbate, and is negative for binding. A member that reacted in every start, or in effect in its lowest structure, is missing. Reactions weren't searched for and no barrier was calculated, so a member with no remark on a lower product may be only metastable too. Members can also differ in their cell, as each one's coverage shows, and unlike surfaces in their slab's thickness and in how fully they're ended. The methods beyond DFT are single points on r²SCAN+rVV10's structures. The RPA takes the whole slab and PBEsol's orbitals, and rSE adds renormalised single excitations. A CCSD(T)-corrected value is RPA+rSE's on the slab, or failing that r²SCAN+rVV10's, plus CCSD(T)'s difference from it on a capped cluster."], "members": [{"member": "AlCl3", "note": "0.8 per nm²; Cl bonded to the surface's Cu at 2.21 Å; counted from a metastable form of the clean slab; counted from the monomer, though its vapour can be largely dimers; in r²SCAN+rVV10 its class is unchecked against measurements; its own record has a doubt; in RPA+rSE its class is unchecked against measurements", "RPA+rSE": -3.83, "RPA": -3.37, "r²SCAN+rVV10": -3.43, "rev-vdW-DF2": -3.1, "RPBE-D3": -3.04, "HSE06-D3": -3.93, "ωB97M-V": -3.89}, {"member": "AlMe2Cl", "note": "0.8 per nm²; Cl bonded to the surface's Cu at 2.20 Å; counted from a metastable form of the clean slab; counted from the monomer, though its vapour can be largely dimers; the search also met a lower product of a reaction, at -3.92 eV in r²SCAN+rVV10; in r²SCAN+rVV10 its class is unchecked against measurements; in RPA+rSE its class is unchecked against measurements", "RPA+rSE": -3.06, "RPA": -2.74, "r²SCAN+rVV10": -2.81, "rev-vdW-DF2": -2.51, "RPBE-D3": -2.5, "HSE06-D3": -3.25, "ωB97M-V": -3.3}, {"member": "AlMe3", "note": "0.8 per nm²; C bonded to the surface's Cu at 1.94 Å; counted from another form of the clean slab, 0.12 eV below its first in r²SCAN+rVV10; counted from the monomer, though its vapour can be largely dimers; the search also met a lower product of a reaction, at -4.03 eV in r²SCAN+rVV10; in r²SCAN+rVV10 its class is unchecked against measurements; in RPA+rSE its class is unchecked against measurements", "RPA+rSE": -2.56, "RPA": -2.18, "r²SCAN+rVV10": -2.42, "rev-vdW-DF2": -2.08, "RPBE-D3": -2.35, "HSE06-D3": -2.68, "ωB97M-V": -2.63}], "agreement": {"margin": 0.05, "all methods": {"on_each_member's_sign": {"agree": 3, "disagree": 0}, "on_each_pair's_order": {"agree": 3, "disagree": 0}}, "RPA against RPA+rSE": {"on_each_member's_sign": {"agree": 3, "disagree": 0}, "on_each_pair's_order": {"agree": 3, "disagree": 0}, "mean_difference": 0.387, "mean_absolute_difference_as_percent_of_the_mean_size": 12.3, "mean_absolute_difference_in_changes_between_members_as_percent_of_their_mean_size": 11.0}, "r²SCAN+rVV10 against RPA+rSE": {"on_each_member's_sign": {"agree": 3, "disagree": 0}, "on_each_pair's_order": {"agree": 3, "disagree": 0}, "mean_difference": 0.263, "mean_absolute_difference_as_percent_of_the_mean_size": 8.4, "mean_absolute_difference_in_changes_between_members_as_percent_of_their_mean_size": 20.5}, "rev-vdW-DF2 against RPA+rSE": {"on_each_member's_sign": {"agree": 3, "disagree": 0}, "on_each_pair's_order": {"agree": 3, "disagree": 0}, "mean_difference": 0.587, "mean_absolute_difference_as_percent_of_the_mean_size": 18.6, "mean_absolute_difference_in_changes_between_members_as_percent_of_their_mean_size": 19.7}, "RPBE-D3 against RPA+rSE": {"on_each_member's_sign": {"agree": 3, "disagree": 0}, "on_each_pair's_order": {"agree": 3, "disagree": 0}, "mean_difference": 0.52, "mean_absolute_difference_as_percent_of_the_mean_size": 16.5, "mean_absolute_difference_in_changes_between_members_as_percent_of_their_mean_size": 45.7}, "HSE06-D3 against RPA+rSE": {"on_each_member's_sign": {"agree": 3, "disagree": 0}, "on_each_pair's_order": {"agree": 3, "disagree": 0}, "mean_difference": -0.137, "mean_absolute_difference_as_percent_of_the_mean_size": 4.3, "mean_absolute_difference_in_changes_between_members_as_percent_of_their_mean_size": 7.1}, "ωB97M-V against RPA+rSE": {"on_each_member's_sign": {"agree": 3, "disagree": 0}, "on_each_pair's_order": {"agree": 3, "disagree": 0}, "mean_difference": -0.123, "mean_absolute_difference_as_percent_of_the_mean_size": 3.9, "mean_absolute_difference_in_changes_between_members_as_percent_of_their_mean_size": 14.2}}}]}